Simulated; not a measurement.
{"series": "Wet etching by ClO⁻, as an oxidant, with 3 further water molecules: Si–H, with OH or F on the centre", "what_changes": "the number of F groups on the centre", "about": "These values are gathered from the members' own records, and the series may have further members that aren't given here. A pair of members is compared in the methods that have both. The methods disagree on it if two put it in opposite orders, each by more than any stated margin, and it's otherwise too close to tell if one is within that margin. Signs are counted likewise. A percentage is null where the mean size is within the margin. Agreement between methods doesn't show that they're right.", "quantities": [{"quantity": "the free-energy barrier at 25 °C, in kJ/mol, as the largest rise from the separate reactants, their complex or an intermediate", "methods_and_checks": ["Each cluster is a free molecule, whose name gives the bond that breaks after a dash, or as atoms 1 and 2 of its SMILES, and one step's rate isn't a film's etch rate. The functionals' values are def2-TZVPD single points by PySCF 2.15.1, in SMD water unless another continuum is named, on B3LYP-D4's structures, which a learned potential proposed, and with B3LYP-D4's vibrations. Any CCSD(T) is Psi4 1.11's DLPNO, with MP2's correction to the basis limit and ωB97M-V's solvation. The separate reactants are the cluster alone, and the etchant with its waters, each at 1 mol/L but for water, which is pure. Every method's barrier is along the path whose top is the lowest found by ωB97M-V, though it may start from a minimum beside that path, and every method's highest free energy is on that same path, which needn't be the lowest by the other methods. These calculations missed their check against measurements. ωB97M-V's barriers are 13 kJ/mol (17%) off on average for molecules in water, and order 49 of 53 clearly different pairs rightly, but its differences are about as far off as the measured ones are large. Against films' etch rates it's 27 kJ/mol (30%) off for Si, Ge and their compounds, and 44 (54%) too low for metals' oxides. It orders only 24 of 35 clear pairs of films rightly, and wrongly makes nitride faster than silica in dilute HF, and Ge slower than Si in H₂O₂.", "The products' complex is the lowest oxidised form that was found, which may lie further steps beyond the last saddle.", "The search sought only the transfer of the oxidant's O, and not of its Cl, which may be much faster."], "members": [{"member": "Si(OH)₃–H", "note": "Oxidation in several steps.", "ωB97M-V": 72.5, "PBE0-D3(BJ)": 57.2, "r²SCAN-D4": 30.8, "LC-ωPBE-D3(BJ)": 96.0, "CCSD(T)": 70.3, "ωB97M-V in C-PCM": 67.7}, {"member": "SiF₃–H", "note": "Oxidation in several steps.", "ωB97M-V": 67.5, "r²SCAN-D4": 28.3, "LC-ωPBE-D3(BJ)": 90.9, "ωB97M-V in C-PCM": 67.4}]}, {"quantity": "the path's highest free energy above the separate reactants at 25 °C, in kJ/mol", "methods_and_checks": ["Each cluster is a free molecule, whose name gives the bond that breaks after a dash, or as atoms 1 and 2 of its SMILES, and one step's rate isn't a film's etch rate. The functionals' values are def2-TZVPD single points by PySCF 2.15.1, in SMD water unless another continuum is named, on B3LYP-D4's structures, which a learned potential proposed, and with B3LYP-D4's vibrations. Any CCSD(T) is Psi4 1.11's DLPNO, with MP2's correction to the basis limit and ωB97M-V's solvation. The separate reactants are the cluster alone, and the etchant with its waters, each at 1 mol/L but for water, which is pure. Every method's barrier is along the path whose top is the lowest found by ωB97M-V, though it may start from a minimum beside that path, and every method's highest free energy is on that same path, which needn't be the lowest by the other methods. These calculations missed their check against measurements. ωB97M-V's barriers are 13 kJ/mol (17%) off on average for molecules in water, and order 49 of 53 clearly different pairs rightly, but its differences are about as far off as the measured ones are large. Against films' etch rates it's 27 kJ/mol (30%) off for Si, Ge and their compounds, and 44 (54%) too low for metals' oxides. It orders only 24 of 35 clear pairs of films rightly, and wrongly makes nitride faster than silica in dilute HF, and Ge slower than Si in H₂O₂.", "The products' complex is the lowest oxidised form that was found, which may lie further steps beyond the last saddle.", "The search sought only the transfer of the oxidant's O, and not of its Cl, which may be much faster."], "members": [{"member": "Si(OH)₃–H", "ωB97M-V": 72.5, "PBE0-D3(BJ)": 57.2, "r²SCAN-D4": 29.6, "LC-ωPBE-D3(BJ)": 96.0, "CCSD(T)": 70.3, "ωB97M-V in C-PCM": 67.7}, {"member": "SiF₃–H", "ωB97M-V": 38.0, "PBE0-D3(BJ)": 31.9, "r²SCAN-D4": 28.3, "LC-ωPBE-D3(BJ)": 62.0, "ωB97M-V in C-PCM": 32.3}]}]}